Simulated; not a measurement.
{"formula": "Ge2B2O5", "space_group": "P1", "property": "elastic stiffness", "method": {"name": "r²SCAN, from the stresses under strains of about 1% with the atoms relaxed, at 0 K", "program": "dft", "known_error": "In our tests of r²SCAN on semiconductors and insulators without moments, the bulk modulus was typically 6% from the measured one (167 crystals), and the shear modulus 4%, mostly too high (57)."}, "notes": ["The constants are the independent ones, in Voigt's notation, with x along a and y in the plane of a and b.", "The first three moduli are a polycrystal's, as Hill's means of Reuss's and Voigt's bounds, and they give the sound speeds and the Debye temperature. The hydrostatic bulk modulus is a single crystal's, in the limit of zero pressure. The minimum conductivity is Cahill's estimate of what vibrations alone would carry in the same solid fully disordered, at high temperature, and isn't the crystal's.", "An elastically stable crystal can still have unstable vibrations.", "The remaining notes are on the crystal's structure and ground state.", "The gap in r²SCAN is typically 20 to 30% too narrow, by our tests."], "caution": "Some of these results are doubtful; see the notes after them.", "structure": {"cell": {"a": 6.598, "b": 7.088, "c": 7.686, "alpha": 76.7, "beta": 77.34, "gamma": 72.99}, "sites": [["Ge", "1a", 0, 0, 0], ["Ge", "1a", 0.0089, 0.0048, 0.5608], ["Ge", "1a", 0.1964, 0.4767, 0.3283], ["Ge", "1a", 0.5742, 0.9686, 0.8607], ["Ge", "1a", 0.6972, 0.4609, 0.6096], ["Ge", "1a", 0.7679, 0.4244, 0.1838], ["B", "1a", 0.0496, 0.6087, 0.7993], ["B", "1a", 0.1962, 0.2749, 0.699], ["B", "1a", 0.2046, 0.3166, 0.0078], ["B", "1a", 0.5095, 0.8182, 0.4039], ["B", "1a", 0.5388, 0.1186, 0.1699], ["B", "1a", 0.5529, 0.1175, 0.4889], ["O", "1a", 0.0129, 0.235, 0.0799], ["O", "1a", 0.0551, 0.1361, 0.7403], ["O", "1a", 0.0743, 0.4855, 0.6781], ["O", "1a", 0.1238, 0.5327, 0.96], ["O", "1a", 0.3227, 0.229, 0.8467], ["O", "1a", 0.3331, 0.2558, 0.521], ["O", "1a", 0.3383, 0.2793, 0.1468], ["O", "1a", 0.4924, 0.9245, 0.2339], ["O", "1a", 0.5086, 0.62, 0.4498], ["O", "1a", 0.542, 0.9111, 0.531], ["O", "1a", 0.6438, 0.1731, 0.2977], ["O", "1a", 0.6868, 0.1083, 0.9946], ["O", "1a", 0.686, 0.139, 0.6125], ["O", "1a", 0.9134, 0.4036, 0.3877], ["O", "1a", 0.9455, 0.8077, 0.7632]], "relaxed_in": "r²SCAN", "starting_structure": "a guess, made by putting other elements into another crystal's structure, and relaxing or resizing it with learned potentials"}, "values": {"bulk_modulus_GPa": 49.1, "shear_modulus_GPa": 31.6, "young_modulus_GPa": 78.1, "poisson_ratio": 0.24, "elastically_stable": true, "elastic_constants_GPa": {"C11": 100, "C12": 30.4, "C13": 29.0, "C22": 75.7, "C23": 17.8, "C33": 131, "C44": 44.8, "C55": 49.9, "C66": 17.2, "C14": -2.7, "C15": 7.3, "C16": 2.6, "C24": -4.0, "C25": 1.2, "C26": -6.7, "C34": 15.4, "C35": 13.7, "C36": -0.5, "C45": -6.7, "C46": 11.9, "C56": 3.2}, "density_g_per_cm3": 3.73, "hydrostatic_bulk_modulus_GPa": 47.1, "bulk_modulus_bounds_GPa": [47.1, 51.2], "shear_modulus_bounds_GPa": [25.6, 37.7], "universal_anisotropy_index": 2.4, "bulk_over_shear_modulus": 1.55, "young_moduli_along_x_y_z_GPa": [81.0, 62.6, 108], "linear_compressibilities_along_x_y_z_per_TPa": [5.22, 10.2, 5.83], "longitudinal_sound_speed_km_per_s": 4.95, "transverse_sound_speed_km_per_s": 2.91, "mean_sound_speed_km_per_s": 3.23, "debye_temperature_K": 417, "minimum_lattice_thermal_conductivity_W_per_m_K": 1.1}, "ground_state": {"method": "r²SCAN", "program": "dft", "energy_above_hull_meV_per_atom": 100, "magnetic_order": "none"}, "notes_on_the_results": {"notes": ["The crystal is so anisotropic that its polycrystal's shear modulus, and what follows from that, is only a rough guide."]}, "run_times": {"this_property": ["r²SCAN relaxation in a fixed cell for the elastic constants, 13 runs (27 atoms, 60 k-points): from 36 s (6 steps) to 55 s (7 steps) on 16 vCPUs (AMD EPYC), summing to 9.6 min."]}}